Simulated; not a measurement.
{"formula": "Na2MgO2", "space_group": "P2_1/c", "property": "Bader charges", "method": {"name": "r²SCAN, with Bader's analysis of the density", "program": "our DFT code", "known_error": "In our tests on over 100 crystals, our DFT code's and VASP's mean charges of an element differed by 0.01 e in the median, and by about 0.3 e at most, in perchlorates, where our DFT code's match a calculation with all the electrons."}, "notes": ["Sites are numbered by element in the order of the structure's list, and are given only where an element's atoms differ by 0.05 e or more.", "A Bader charge is not an oxidation state: in a salt it's usually smaller, and in an alloy it also counts how the atoms share the space.", "Our own script averages the atoms' charges, and gives any maximum of the density on a bond between two like atoms of a non-metal or metalloid to those atoms.", "The remaining notes are on the crystal's structure and ground state.", "The gap in r²SCAN is typically 20 to 30% too narrow, by our tests."], "caution": "The crystal's structure or ground state is in some doubt; see the notes after the results.", "values": {"mean_charges_e": {"Na": 0.84, "Mg": 1.71, "O": -1.69}, "charges_of_unlike_sites_e": {"O1": -1.67, "O2": -1.72}, "mean_basin_volumes_Å3": {"Na": 9.1, "Mg": 5.1, "O": 21.2}}, "structure": {"cell": {"a": 7.777, "b": 5.958, "c": 5.681, "beta": 94.59}, "sites": [["Na", "4e", 0.0229, 0.2419, 0.0066], ["Na", "4e", 0.3149, 0.6422, 0.9191], ["Mg", "4e", 0.375, 0.1058, 0.8545], ["O", "4e", 0.1537, 0.5282, 0.2522], ["O", "4e", 0.4426, 0.1226, 0.1978]], "relaxed_in": "r²SCAN", "starting_structure": "a guess, made by putting other elements into another crystal's structure, and relaxing or resizing it with learned potentials"}, "ground_state": {"method": "r²SCAN", "program": "our DFT code", "energy_above_hull_meV_per_atom": 29, "magnetic_order": "none"}, "notes_on_the_results": {"notes": ["The remaining notes are on the crystal's structure and ground state.", "Learned potentials relaxed some other structures of this formula and put them higher, and DFT didn't calculate them, so one may still be lower."]}, "run_times": {"this_property": ["Our DFT code, r²SCAN single point with Bader charges (20 atoms, 160 k-points): 12 s on 16 vCPUs (Intel Xeon)."]}}